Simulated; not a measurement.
{"series": "Adsorption of CHx on amorphous HfO₂ with 6.7 OH per nm²", "what_changes": "the number of H", "about": "These values are gathered from the members' own records, and the series may have further members that aren't given here. A pair of members is compared in the methods that have both. The methods disagree on it if two put it in opposite orders, each by more than any stated margin, and it's otherwise too close to tell if one is within that margin. Signs are counted likewise. A percentage is null where the mean size is within the margin. Agreement between methods doesn't show that they're right.", "quantities": [{"quantity": "adsorption energy, in eV", "methods_and_checks": ["Plane-wave PAW DFT, with one adsorbate in a periodic slab's cell. A learned potential proposed the poses, r²SCAN+rVV10 relaxed the best, and the other functionals took its lowest structure, which they relaxed again on metals and left as it was elsewhere, so another form may be lower in them. Each value is for the lowest structure found in which the adsorbate stays whole, counted from the clean slab and the free adsorbate, and is negative for binding. A member that reacted in every start, or in effect in its lowest structure, is missing. Reactions weren't searched for and no barrier was calculated, so a member with no remark on a lower product may be only metastable too. Members can also differ in their cell, as each one's coverage shows, and unlike surfaces in their slab's thickness and in how fully they're ended."], "members": [{"member": "CH2", "note": "0.8 per nm²; C bonded to the surface's Hf at 2.35 Å, with 1 Hf–O bond of the slab opened, reaching below the outermost atoms; the search also met a lower product of a reaction, at -3.84 eV in r²SCAN+rVV10; its class is unchecked against measurements", "r²SCAN+rVV10": -2.43, "rev-vdW-DF2": -2.58, "RPBE-D3": -2.37, "HSE06-D3": -2.64, "ωB97M-V": -2.61}, {"member": "CH3", "note": "0.8 per nm²; no bond to the surface; its class is unchecked against measurements", "r²SCAN+rVV10": -0.22, "rev-vdW-DF2": -0.2, "RPBE-D3": -0.24, "HSE06-D3": -0.24, "ωB97M-V": -0.2}, {"member": "CH4", "note": "0.8 per nm²; no bond to the surface, reaching below the outermost atoms; its class is unchecked against measurements", "r²SCAN+rVV10": -0.29, "rev-vdW-DF2": -0.24, "RPBE-D3": -0.33, "HSE06-D3": -0.34, "ωB97M-V": -0.32}], "agreement": {"margin": 0.05, "all methods": {"on_each_member's_sign": {"agree": 3, "disagree": 0}, "on_each_pair's_order": {"agree": 2, "disagree": 0, "too_close_to_tell": 1}}, "rev-vdW-DF2 against r²SCAN+rVV10": {"on_each_member's_sign": {"agree": 3, "disagree": 0}, "on_each_pair's_order": {"agree": 2, "disagree": 0, "too_close_to_tell": 1}, "mean_difference": -0.0267, "mean_absolute_difference_as_percent_of_the_mean_size": 7.5, "mean_absolute_difference_in_changes_between_members_as_percent_of_their_mean_size": 9.0}, "RPBE-D3 against r²SCAN+rVV10": {"on_each_member's_sign": {"agree": 3, "disagree": 0}, "on_each_pair's_order": {"agree": 3, "disagree": 0}, "mean_difference": 0.0, "mean_absolute_difference_as_percent_of_the_mean_size": 4.1, "mean_absolute_difference_in_changes_between_members_as_percent_of_their_mean_size": 4.5}, "HSE06-D3 against r²SCAN+rVV10": {"on_each_member's_sign": {"agree": 3, "disagree": 0}, "on_each_pair's_order": {"agree": 3, "disagree": 0}, "mean_difference": -0.0933, "mean_absolute_difference_as_percent_of_the_mean_size": 9.5, "mean_absolute_difference_in_changes_between_members_as_percent_of_their_mean_size": 8.6}, "ωB97M-V against r²SCAN+rVV10": {"on_each_member's_sign": {"agree": 3, "disagree": 0}, "on_each_pair's_order": {"agree": 3, "disagree": 0}, "mean_difference": -0.0633, "mean_absolute_difference_as_percent_of_the_mean_size": 7.8, "mean_absolute_difference_in_changes_between_members_as_percent_of_their_mean_size": 9.0}}}]}